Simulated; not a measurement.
{"series": "Adsorption of the compounds MMe3 on Ru(0001), with a full layer of H in fcc hollows", "what_changes": "the central atom M", "about": "These values are gathered from the members' own records, and the series may have further members that aren't given here. A pair of members is compared in the methods that have both. The methods disagree on it if two put it in opposite orders, each by more than any stated margin, and it's otherwise too close to tell if one is within that margin. Signs are counted likewise. A percentage is null where the mean size is within the margin. Agreement between methods doesn't show that they're right.", "quantities": [{"quantity": "adsorption energy, in eV", "methods_and_checks": ["Plane-wave PAW DFT, with one adsorbate in a periodic slab's cell. A learned potential proposed the poses, r²SCAN+rVV10 relaxed the best, and the other functionals took its lowest structure, which they relaxed again on metals and left as it was elsewhere, so another form may be lower in them. Each value is for the lowest structure found in which the adsorbate stays whole, counted from the clean slab and the free adsorbate, and is negative for binding. A member that reacted in every start, or in effect in its lowest structure, is missing. Reactions weren't searched for and no barrier was calculated, so a member with no remark on a lower product may be only metastable too. Members can also differ in their cell, as each one's coverage shows, and unlike surfaces in their slab's thickness and in how fully they're ended."], "members": [{"member": "BMe3", "note": "1.0 per nm²; no bond to the surface; its class is unchecked against measurements", "r²SCAN+rVV10": -0.43, "rev-vdW-DF2": -0.36, "vdW-DF2": -0.36}, {"member": "AlMe3", "note": "1.0 per nm²; no bond to the surface; counted from the monomer, though its vapour can be largely dimers; its class is unchecked against measurements", "r²SCAN+rVV10": -0.61, "rev-vdW-DF2": -0.5, "vdW-DF2": -0.47}, {"member": "GaMe3", "note": "1.0 per nm²; no bond to the surface; its class is unchecked against measurements", "r²SCAN+rVV10": -0.6, "rev-vdW-DF2": -0.48, "vdW-DF2": -0.46}, {"member": "InMe3", "note": "1.0 per nm²; no bond to the surface; its class is unchecked against measurements", "r²SCAN+rVV10": -0.73, "rev-vdW-DF2": -0.58, "vdW-DF2": -0.53}], "agreement": {"margin": 0.05, "all methods": {"on_each_member's_sign": {"agree": 4, "disagree": 0}, "on_each_pair's_order": {"agree": 5, "disagree": 0, "too_close_to_tell": 1}}, "rev-vdW-DF2 against r²SCAN+rVV10": {"on_each_member's_sign": {"agree": 4, "disagree": 0}, "on_each_pair's_order": {"agree": 5, "disagree": 0, "too_close_to_tell": 1}, "mean_difference": 0.113, "mean_absolute_difference_as_percent_of_the_mean_size": 19.0, "mean_absolute_difference_in_changes_between_members_as_percent_of_their_mean_size": 27.5}, "vdW-DF2 against r²SCAN+rVV10": {"on_each_member's_sign": {"agree": 4, "disagree": 0}, "on_each_pair's_order": {"agree": 5, "disagree": 0, "too_close_to_tell": 1}, "mean_difference": 0.137, "mean_absolute_difference_as_percent_of_the_mean_size": 23.2, "mean_absolute_difference_in_changes_between_members_as_percent_of_their_mean_size": 42.9}}}]}